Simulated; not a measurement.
{"property": "migration barrier, by several methods", "host": "AlAs", "host_structure": "zinc-blende", "defect": "interstitial Ru", "charge": 0, "unpaired_electrons": 2, "definition": "The highest point of the lowest path that was found on which the guest can travel without end in at least one direction, counted from the defect's lowest form (a form is a relaxed local minimum), at a fixed charge and spin. As for diffusion in equilibrium, the path needn't pass through that form, though a guest that starts there has to get out of it first. The guest may take a host atom's site while that atom stays beside it (within 3.3 Å for the lowest form, unless the path has a lower one, and about 4.7 Å on the way, or 0.3 Å more in the larger cell). It leaves out the energy to form the defect, and any trapping at others. That path is r²SCAN's, for travel in all three dimensions. A rough first look in r²SCAN tried the charges +4, +3, +2, +1 and 0, and set aside +4 and +3, for which it had no lowest form that held its carriers. This one was taken as the lowest of the rest over part of the gap. It needn't be the stable one at a given Fermi level.", "in_every_method": "The structures are r²SCAN's, in fixed supercells on the host's r²SCAN lattice, and the other methods' values are at those. A method shares the doubts of those that it builds on. There is no zero-point, thermal or spin–orbit term, and the two functionals have no added dispersion term. The number of unpaired electrons is held.", "check_against_measurements": "The measured barriers were of guests and vacancies, mostly in silicon, all under 2.1 eV, and none of a halogen. RPA+ and CCSD(T) came no nearer than r²SCAN. The search can miss a lower form or path, which no later method would mend, and a measured barrier can include trapping or be along a harder direction.", "methods": [{"method": "r²SCAN", "program": "dft", "how": "Plane-wave PAW DFT, on the host's r²SCAN lattice, with the supercell fixed and all atoms free. Forms were relaxed from many starts and joined by climbing-image elastic bands, in r²SCAN at 420 eV, in 64 sites with 2×2×2 k-points. The search then went on from its low forms and hops in 216 sites with one mean-value k-point. In all it took 161 relaxations and 143 bands in r²SCAN. r²SCAN's barrier is from single points on the deciding structures, at 520 eV with 2×2×2 k-points. Those runs were made earlier, and aren't among the times below.", "known_error": "It missed 20 measured barriers in covalent semiconductors by 0.11 eV on average (at worst 0.75 too low).", "barrier_eV": 1.48}, {"method": "HSE06", "program": "dft", "how": "r²SCAN's value, plus the change from r²SCAN to HSE06 in self-consistent single points, in 64 sites at 520 eV with 2×2×2 k-points.", "known_error": "It missed 20 measured barriers in covalent semiconductors by 0.14 eV on average (at worst 0.76 too low).", "barrier_eV": 1.45}, {"method": "RPA+ on r²SCAN's orbitals", "program": "dft", "how": "r²SCAN's value, plus the change from r²SCAN to exact exchange with random-phase correlation and a local short-range correction, evaluated once on r²SCAN's orbitals. That is for the whole cell of 64 sites at 500 eV, without the cores' correlation, at the one k-point (½, ½, 0).", "known_error": "It missed 19 measured barriers in covalent semiconductors by 0.11 eV on average (at worst 0.78 too low). Another k-point moved its change by up to 0.24 eV in a test with a small gap, and by 0.03 or less in four others.", "barrier_eV": 1.4, "each_run_with_its_scf": ["24.4 minutes on 32 vCPUs, with 23 GiB", "36.7 minutes on 32 vCPUs, with 23 GiB"]}, {"method": "RPA+ on HSE06's orbitals", "program": "dft", "how": "HSE06's value, plus the change from HSE06 to exact exchange with random-phase correlation and a local short-range correction, evaluated once on HSE06's orbitals. That is for the whole cell of 64 sites at 500 eV, without the cores' correlation, at the one k-point (½, ½, 0).", "known_error": "It missed 20 measured barriers in covalent semiconductors by 0.11 eV on average (at worst 0.77 too low). Other k-points moved its change by up to 0.05 eV in five hops in Si and Ge.", "barrier_eV": 1.42, "each_run_with_its_scf": ["25.5 minutes on 32 vCPUs, with 36 GiB", "31.1 minutes on 32 vCPUs, with 36 GiB"]}, {"method": "CCSD(T) embedded in RPA+", "program": "dft", "how": "The value in RPA+ on HSE06's orbitals, plus the change when coupled cluster with singles, doubles and perturbative triples replaces it for a region around the defect, in the same cell and at the same k-point. It keeps about 8 to 11 virtual natural orbitals for each occupied one, with an MP2 correction for more. The rest of the crystal stays in RPA+.", "known_error": "It missed 20 measured barriers in covalent semiconductors by 0.11 eV on average (at worst 0.73 too low). A larger region or more virtual orbitals moved it by up to 0.03 eV in five simple closed-shell hops.", "why_null": "It wasn't run, since a region of whole shells, with all the nearest neighbours of the atoms that change, would have over about 33 occupied orbitals, the limit that was set for these machines' memory.", "barrier_eV": null}], "structures": {"about": "r²SCAN's places in the smaller cell, in Å, of the atoms near the change, at the minimum and then at the saddle, where like atoms are paired by nearness. The saddle needn't lie beside the minimum, so the arrows needn't show a single hop, and an atom's periodic image may be nearer to the guest than the place that is shown.", "unit_cell_ang": [[5.678, 0.0, 0.0], [0.0, 5.678, 0.0], [0.0, 0.0, 5.678]], "supercell_ang": [[0.0, -11.356, 0.0], [-11.356, 0.0, 0.0], [0.0, 0.0, -11.356]], "atoms": ["Ru 0.00 0.00 0.00 → -0.53 0.67 -0.34", "Al -1.45 1.45 1.46 → -1.63 1.43 1.61", "As 0.00 2.86 0.00 → 0.04 2.98 0.00", "Al 1.46 1.45 -1.46 → 1.58 1.39 -1.46", "Al -1.45 -1.46 -1.45 → -1.47 -1.47 -1.40", "Al 1.46 -1.46 1.45 → 1.37 -1.35 1.31", "As -2.86 0.00 0.00 → -2.98 -0.04 0.05", "As 0.00 0.00 -2.86 → 0.03 -0.03 -2.87", "As 0.00 0.00 2.86 → -0.02 0.01 2.83", "As 2.86 0.00 0.00 → 2.96 -0.02 -0.01", "As 0.00 -2.86 0.00 → -0.02 -2.89 -0.01"]}, "run_times": ["r²SCAN single point, in the DFT code, 2 runs (65 atoms): 48 to 55 s each on 16 vCPUs (AMD EPYC).", "HSE06 single point, in the DFT code, 2 runs (65 atoms): 272 to 527 s each on 16 vCPUs (AMD EPYC).", "RPA+ single point on r²SCAN's orbitals, in the DFT code, 2 runs (65 atoms): 1,463 to 2,201 s each on 32 vCPUs (Intel Xeon).", "RPA+ single point on HSE06's orbitals, in the DFT code, 2 runs (65 atoms): 1,532 to 1,871 s each on 32 vCPUs (AMD EPYC)."]}